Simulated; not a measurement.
{"formula": "TlPtF6", "space_group": "R-3", "property": "Bader charges", "method": {"name": "r²SCAN, with Bader's analysis of the density", "program": "our DFT code", "known_error": "In our tests on over 100 crystals, our DFT code's and VASP's mean charges of an element differed by 0.01 e in the median, and by about 0.3 e at most, in perchlorates, where our DFT code's match a calculation with all the electrons."}, "notes": ["Sites are numbered by element in the order of the structure's list, and are given only where an element's atoms differ by 0.05 e or more.", "A Bader charge is not an oxidation state: in a salt it's usually smaller, and in an alloy it also counts how the atoms share the space.", "Our own script averages the atoms' charges, and gives any maximum of the density on a bond between two like atoms of a non-metal or metalloid to those atoms.", "The values leave out spin–orbit coupling.", "The remaining notes are on the crystal's structure and ground state.", "In our tests on compounds of Rh, Ir, Pd, Pt or Au with oxygen or a halogen, the gap in r²SCAN was typically 30 to 50% narrower than HSE06's, which may itself be too wide."], "structure": {"cell": {"a": 5.223, "c": 32.563}, "sites": [["Tl", "3a", 0, 0, 0], ["Tl", "3b", 0, 0, 0.5], ["Pt", "6c", 0, 0, 0.2388], ["F", "18f", 0.0157, 0.3606, 0.4635], ["F", "18f", 0.0076, 0.3002, 0.2726]], "relaxed_in": "r²SCAN", "starting_structure": "a guess, made by putting other elements into another crystal's structure, and relaxing or resizing it with learned potentials"}, "values": {"mean_charges_e": {"Tl": 1.47, "Pt": 2.03, "F": -0.58}, "charges_of_unlike_sites_e": {"Tl1": 0.97, "Tl2": 1.97}, "mean_basin_volumes_Å3": {"Tl": 23.3, "Pt": 12.4, "F": 14.8}}, "ground_state": {"method": "r²SCAN", "program": "our DFT code", "energy_above_hull_meV_per_atom": 9, "magnetic_order": "none"}, "notes_on_the_results": {"notes": ["The basins leave out 3% of the cell, where the density is under 0.001 electrons per bohr³."]}, "run_times": {"this_property": ["Our DFT code, r²SCAN single point with Bader charges (16 atoms, 196 k-points): 16 s on 4 vCPUs (AMD EPYC)."]}}